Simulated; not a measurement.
{"property": "nucleation of a metal on a surface: a small cluster, flat against heaped", "metal": "Rh", "atoms": 2, "substrate": "bare cubic TaN(100), distorted", "series": ["Rh clusters on bare cubic TaN(100), distorted, by the number of atoms", "Clusters of 2 atoms on bare cubic TaN(100), distorted, by the metal", "Clusters of 2 Rh atoms, by the substrate"], "slab": "The slab was cut from the bulk crystal, with 3 atomic layers. The lowest is held at the bulk's places. Its cell has 96 atoms. Real cubic TaN has vacancies. This perfect, thin slab distorts, which in r²SCAN+rVV10 lifts one top N in four and lowers the energy by about 0.17 eV for each top Ta. That pattern is this cell's, not a measured one, and another functional or an adsorbate can change it. ", "method": "Plane-wave PAW DFT, with a dipole correction, a 3×3 k-mesh and 0.15 eV of Gaussian smearing, from which the energies are extrapolated to none. PBEsol (cutoff 510 eV) chose the structures. r²SCAN+rVV10 (510 eV) and RPBE (510 eV) relaxed those again wherever they give a value, with no wider search. All are on r²SCAN+rVV10's lattice. In the DFT code each final energy had a search for lower electronic states with collinear spins, which doesn't try every magnetic order. There is no spin–orbit, zero-point or thermal term, and no vibrations were calculated. The free atom is in each method's lowest state, which needn't be the real atom's.", "search": "The learned potentials PET-MAD-S v1.6.0 and PET-OMat-S v1.0.0 (with D3) and a third one relaxed 350 random, grown and altered starts, and any that split or came within 4.3 Å of its periodic image was dropped. PBEsol at 450 eV on a 2×2 k-mesh shifted off Γ began to relax 12 of their low structures, and went on with 7, of which 2 had the full settings. A potential also chose some of the relaxations' steps, but every structure here ends on DFT's own forces (at most 0.06 eV/Å, or 0.08 in the other relaxed methods).", "definitions": "A cluster is heaped if an atom sits on top of others, or stands over 1.2 Å above one and clearly further from the slab, so an upright one counts. Any other is called flat, and can be tilted, puckered or even three-dimensional. Either may be a saddle. One under which a bond of the slab has parted counts apart, as reacted. Reactions, alloying and defects weren't searched for. But for their difference, the energies are of the lower of flat and heaped, and a positive binding is a gain.", "known_errors": "This method missed our own marks against measurements. In r²SCAN+rVV10, dimers' binding on metals had a median error of 47% (0.09 eV; always guessing the measured median gives 34%), too strong in 6 of 14, with the right sign in 10 of 11 changes over 0.1 eV. Lone atoms' binding, nearly all on metals, had a median error of 26% (0.53 eV; always guessing the measured median gives 15%), too strong in 21 of 26, with the right sign in 48 of 62 changes over 0.1 eV. Whether the flat cluster of six is the lower gave the observed wetting in 50 of 59 pairs, and wrongly said 'wets' in 9 and 'does not wet' in 0, while guessing that metals alone are wetted gets 50. No nitride, silica or passivated face was among these. A search of twice the effort from another seed, on 25 random pairs of this sort, ended over 0.1 eV lower for 8 of 129 structures and as much higher for 1 (by at most 1.2 eV, or 11% of that one's binding against free atoms). It found 6 forms that the first hadn't, and missed 3. With a denser mesh (and a metal one layer thicker) or a wider sheet, the binding per atom of 12 clusters of four against free atoms moved by at most 0.09 eV (2%). Heaped less flat moved by at most 0.11 eV (10% of its mean size), but for one case whose new search missed the lowest heap, by 2.0 eV.", "doubts": ["Some of these results are doubtful; see the notes after them."], "energies_eV": {"binding per atom, against lone adatoms": {"PBEsol": 0.2, "r²SCAN+rVV10": 0.15}, "binding of the last atom, against a lone adatom": {"PBEsol": 0.4, "r²SCAN+rVV10": 0.31}, "energy per atom over the bulk metal": {"PBEsol": 1.24, "r²SCAN+rVV10": 1.15}, "binding per atom, against free atoms": {"PBEsol": 5.44, "r²SCAN+rVV10": 4.63}}, "agreement_on_the_sign": {"binding per atom, against lone adatoms": "all 2 methods agree"}, "changes_of_form": ["In RPBE the flat cluster pulled atoms of this thin slab's middle layer off the held one, so its energy there isn't used."], "forms_not_found": {"heaped": "Of the heaped structures that PBEsol followed, 4 became flat."}, "structures_in_PBEsol": {"surface_cell_ang": [[12.41, 0.0], [0.0, 12.41]], "flat": {"shape": "a line", "raised_atoms": 0, "distances_between_neighbours_ang": [2.71], "each_atom's_nearest_in_the_slab_ang": ["N 1.93", "N 1.95"], "heights_over_the_clean_slab's_highest_atom_but_H_ang": [1.44, 1.41], "largest_move_of_a_slab_atom_but_H_ang": 0.27, "bader_charge_e": -0.8, "atoms'_Hirshfeld_moments_muB": [0.0, 0.0], "moment_of_the_cell_muB": 0.0, "work_function_eV": 3.65, "binding_within_the_cluster_lifted_off_and_frozen_eV": 2.57, "binding_of_that_frozen_cluster_to_the_slab_eV": 8.3, "distance_to_its_periodic_image_ang": 9.7, "atoms_from_its_middle_ang": ["Rh 0.20 1.34 0.02", "Rh -0.20 -1.34 -0.02"], "nearest_slab_atoms_ang": ["N -0.19 1.32 -1.87", "N 0.02 -1.96 -1.85", "Ta -1.79 -0.23 -1.69", "Ta 1.62 2.82 -1.72", "Ta 1.61 -0.22 -1.66", "Ta -1.72 -3.29 -1.77", "Ta -1.67 2.95 -1.80", "N 3.15 1.29 -1.48", "Ta 1.58 -3.47 -1.82"]}}, "lone_adatom": {"binding_against_the_free_atom_eV": {"PBEsol": 5.24, "r²SCAN+rVV10": 4.48, "RPBE": 3.85}, "in_PBEsol": {"each_atom's_nearest_in_the_slab_ang": ["N 1.95"], "heights_over_the_clean_slab's_highest_atom_but_H_ang": [1.4], "largest_move_of_a_slab_atom_but_H_ang": 0.28, "bader_charge_e": -0.43, "atoms'_Hirshfeld_moments_muB": [0.0], "moment_of_the_cell_muB": 0.0, "work_function_eV": 3.46}}, "free_atom's_unpaired_electrons": {"PBEsol": 3.0, "r²SCAN+rVV10": 3.0, "RPBE": 3.0}, "bulk_metal_cohesive_energy_eV": {"PBEsol": 6.67, "r²SCAN+rVV10": 5.79, "RPBE": 4.99}, "clean_slab_in_PBEsol": {"work_function_eV": 3.39}, "notes_on_the_results": {"doubts": ["The clean slab is magnetic in r²SCAN+rVV10, which may be an artefact, and the energies there include whatever of that magnetism the metal quenches."]}, "run_times": ["relaxations with a learned potential, and not DFT, 4 runs (97 to 98 atoms): 1 to 20 s each on one shared H100.", "search for a cluster's structures on the learned potential PET-MAD-S v1.6.0, 2 runs (97 to 98 atoms): 177 to 322 s each on 8 vCPUs (AMD EPYC).", "search for a cluster's structures on the learned potential PET-OMat-S v1.0.0, 2 runs (97 to 98 atoms): 129 to 300 s each on 8 vCPUs (AMD EPYC).", "PBEsol points of a first look at a cluster, in the DFT code, 5 runs (97 to 98 atoms): 235 to 272 s each on 16 vCPUs (AMD EPYC).", "PBEsol points of a first look at a cluster (first steps chosen on PET-MAD-S v1.6.0, corrected to them), in the DFT code, 4 runs (97 to 98 atoms): 272 to 325 s each on 16 vCPUs (AMD EPYC).", "PBEsol points of a first look at a cluster (first steps chosen on PET-OMat-S v1.0.0, corrected to them), in the DFT code, 11 runs (97 to 98 atoms): 260 to 361 s each on 16 vCPUs (AMD EPYC).", "PBEsol points that relax a cluster (first steps chosen on PET-OMat-S v1.0.0, corrected to them), in the DFT code, 3 runs (97 to 98 atoms): 196 to 380 s each on 8 vCPUs (AMD EPYC, Intel Xeon).", "PBEsol points that relax a cluster, in the DFT code, 3 runs (97 to 98 atoms): 294 to 338 s each on 8 vCPUs (AMD EPYC, Intel Xeon).", "PBEsol points that relax a cluster (first steps chosen on PET-OMat-S v1.0.0, corrected to them), in the DFT code, 3 runs (98 atoms): 1,464 to 2,386 s each on 16 vCPUs (AMD EPYC).", "PBEsol points that relax a cluster, with the search for lower states (first steps chosen on PET-OMat-S v1.0.0, corrected to them), in the DFT code, 3 runs (97 to 98 atoms): 556 to 814 s each on 32 vCPUs (AMD EPYC).", "PBEsol points that relax a cluster, with the search for lower states, in the DFT code (98 atoms): 875 s on 32 vCPUs (Intel Xeon).", "r²SCAN+rVV10 points that relax a cluster, with the search for lower states (first steps chosen on PET-OMat-S v1.0.0, corrected to them), in the DFT code, 2 runs (97 to 98 atoms): 3,246 to 4,509 s each on 32 vCPUs (AMD EPYC).", "RPBE points that relax a cluster, with the search for lower states (first steps chosen on PET-OMat-S v1.0.0, corrected to them), in the DFT code, 2 runs (97 to 98 atoms): 679 to 1,699 s each on 32 vCPUs (AMD EPYC).", "RPBE points that relax a cluster, with the search for lower states, in the DFT code (98 atoms): 3,063 s on 32 vCPUs (AMD EPYC).", "PBEsol single points of a cluster lifted off its slab, with the search for lower states, in the DFT code (2 atoms): 72 s on 8 vCPUs (AMD EPYC).", "r²SCAN+rVV10 relaxation of a clean slab (96 atoms): 7,899 s on 16 vCPUs (AMD EPYC).", "PBEsol relaxation of a clean slab, 2 runs (96 atoms): 656 to 846 s each on 16 vCPUs (AMD EPYC).", "test of whether clusters break a slab's bonds, on the learned potential PET-MAD-S v1.6.0 (100 atoms): 192 s on 4 vCPUs (AMD EPYC).", "test of whether clusters break a slab's bonds, on the learned potential PET-OMat-S v1.0.0 (100 atoms): 145 s on 4 vCPUs (AMD EPYC).", "drawing of a cluster's random starts, 14 runs (97 to 102 atoms): 1 to 3 s each on 4 vCPUs (AMD EPYC).", "PBEsol points that relax a cluster (first steps chosen on PET-MAD-S v1.6.0, corrected to them), in the DFT code (97 atoms): 499 s on 8 vCPUs (AMD EPYC).", "RPBE relaxation of a clean slab, 2 runs (96 atoms): 694 to 1,090 s each on 16 vCPUs (AMD EPYC).", "PBEsol single point of a clean slab, with the search for lower states, in the DFT code (96 atoms): 674 s on 16 vCPUs (AMD EPYC).", "PBEsol states of a free atom in the DFT code (1 atoms): 18 s on 8 vCPUs (AMD EPYC).", "PBEsol relaxation of a bulk metal in the DFT code (1 atoms): 8 s on 8 vCPUs (AMD EPYC).", "r²SCAN+rVV10 single point of a clean slab, with the search for lower states, in the DFT code (96 atoms): 1,190 s on 32 vCPUs (AMD EPYC).", "r²SCAN+rVV10 states of a free atom in the DFT code (1 atoms): 51 s on 8 vCPUs (AMD EPYC).", "r²SCAN+rVV10 relaxation of a bulk metal in the DFT code (1 atoms): 11 s on 8 vCPUs (AMD EPYC).", "RPBE single point of a clean slab, with the search for lower states, in the DFT code (96 atoms): 895 s on 16 vCPUs (AMD EPYC).", "RPBE states of a free atom in the DFT code (1 atoms): 24 s on 8 vCPUs (AMD EPYC).", "RPBE relaxation of a bulk metal in the DFT code (1 atoms): 8 s on 8 vCPUs (AMD EPYC)."]}